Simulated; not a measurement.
{"series": "Thermal ALD from Mo(CO)6 and O2 and then H2", "what_changes": "the film or its face", "about": "These values are gathered from the members' own records, and the series may have further members that aren't given here. A pair of members is compared in the methods that have both. The methods disagree on it if two put it in opposite orders, each by more than any stated margin, and it's otherwise too close to tell if one is within that margin. Signs are counted likewise. A percentage is null where the mean size is within the margin. Agreement between methods doesn't show that they're right.", "quantities": [{"quantity": "the lowest temperature at which the precursor by itself goes on depositing its metal, or a carbide, nitride, oxide or phosphide of it, in K", "methods_and_checks": ["Our own mean-field simulations of thermal ALD on one face of the film, every 25 °C from 50 to 650 °C, with rate constants from plane-wave DFT: rev-vdW-DF2's structures and vibrations, and each functional's single points. Doses are 10 Pa of the precursor for 2 s and 100 Pa of each co-reactant for 10 s. optB88-vdW is close kin to rev-vdW-DF2, and RPBE has no dispersion, which can give a molecule a false barrier to landing. The model has only the film's own surface and buries free carbon only where a quantity says so, so it can miss the decomposition that ends a real window. It assumes that by-products never return, so that an uphill cycle can run, that a dose of Si or B limits itself, and that just one layer of a compound film can react in a cycle, and mixes freely. It also assumes that H and a co-reactant's own species don't crowd the precursor's, though in DFT's layers they do. Many windows rest on that, so a note gives rev-vdW-DF2's value with shared crowding where it differs. Each cycle has its own list of steps, whose choice can change a carbon-bearing precursor's growth hundreds of times, and decide whether there is any. A full layer can jam, since a step's products need their whole size in it, which can give a false lack of growth. Growth can be very sensitive to those sizes: making one residue 7% smaller cut one cycle's a hundredfold, and giving fragments that differ only in H their own sizes, in place of one, moved some onsets by over 200 K, in several functionals alike. Growth counts as the film's where it's near its composition, the precursor doesn't go on depositing with its residues, and no one foreign solid stays favoured, with over one atom a nm² of its foreign elements on the face, through all the doses (in unlimited growth, the precursor's) of the last cycle, or of most of the last ones where they swing. One usually is after some dose, so a real film may be impure. Growth doesn't count as self-limited where a longer dose of the precursor, or of a co-reactant with Al or Zn, was found to raise the deposit steeply, to several layers. All four functionals put every checked deposition from a halide, a carbonyl or RuO4 too far uphill, by about half of its enthalpy's mean size, so a lack of growth, or etching, may be false even where they agree. This model missed our pass mark against published processes (70% of each outcome right, and temperatures within 50 K, better than guessing their median and 75% in order). So did an earlier version, whose cases guided its changes. It ran at its own doses, on flat faces, and is fitted to no case, but wasn't built blind to any. Growth counted, self-limited or not, at any temperature that the paper tried, unless one foreign solid stayed favoured. The figures are rev-vdW-DF2's. Its new cases are too few for a pass. Of 6 processes that grew the metal, it grew it in 3, but all of those are just old cases with one more dose. In 6 that grew an oxide or a nitride, it grew no metal, but nothing else either. For 7 precursors, its temperatures of decomposition were a mean 219 K from the published ones (42% of the absolute temperature; +162 K with its sign), or 120 K (23%; +40 K) if their carbon can become graphite, against 85 K for guessing their median. Many of the published ones are only upper bounds, and one is disputed. On the old cases, which are no test of the changes, it grew the metal in 19 of the 24 that did (RPBE in 4, and rev-vdW-DF2 in 2 if every adsorbate crowds every other), and wrongly in 3 of the 11 that didn't. It was off by 78 K (16%; +58 K) in 18 lowest reported temperatures of growth, against 47 K for guessing, and by 267 K (50%; +255 K) in 8 of decomposition, or 126 K (24%; +37 K) with graphite, against 86 K. Temperatures outside 50 to 650 °C count as those ends, and without graphite 9 of the 15 precursors didn't decompose below 650 °C. Most of the processes that grew the metal burn the ligands of Ru, Rh or Ir, and none confirms the model's growth from a chloride, or of a silicide or an aluminide. The model also missed our pass mark on published processes for Co, Cu, Ni, Pt, W and four nitrides, with no silicide or aluminide among them. They were listed beforehand, but the model was then changed after runs on closely related cycles, and a few weren't calculated. In rev-vdW-DF2 it grew the metal in 13 of 15 that did (7 if every adsorbate crowds every other, and 4 in RPBE), though two of those were only a Cu precursor's own decomposition. The count stayed at 13 until more of nitrogen's steps were added, which made it 14, but that came after these results had been seen, so the gain is no test. It grew the metal in just 2 of 12 more that had been set aside as poorer tests. It grew a conducting nitride in 2 of 10 that did, and only from 450 °C. Of 28 that gave an oxide, another nitride or nothing, it wrongly grew the conductor in 11 (4 with that crowding), and nothing in 14. With O₂ or O₃ as the only co-reactant, all 12 processes of Co, Cu, Ni and W really gave oxides, but it gave the metal in 7. It was off by a mean 122 K (23% of the absolute temperature; +89 K with its sign) in 11 lowest reported temperatures of growth, most of all on the nitrides, against 79 K for guessing their median. In 11 temperatures of decomposition, many only bounds and none on Cu or Ni, it was off by 264 K (51%; +264 K), or 135 K (26%; +84 K) with graphite, against 66 K. Those figures count as 650 °C the 2 that didn't grow below that, and the 7 that didn't decompose (1 with graphite)."], "members": [{"member": "Mo(110)", "note": "Perhaps lower in RPBE. The precursor's carbon has no sink in the model's main runs, so any that stays shuts the face, and limits the growth by assumption. A lack of deposition by the precursor alone, or a window's upper end, is therefore no sign that it's stable. In the other limit, if its carbon can also become graphite with no barrier, which may be too easy, the precursor alone first goes on depositing at 125 °C in rev-vdW-DF2. Only bare C atoms and chains become graphite, so any other fragments can jam the face, and delay that by over 100 K. Near or below the simulated amounts of O*, DFT's layers rebuild the face or react, so their saturation is unsure, and a real face may go on reacting.", "rev-vdW-DF2": 398.0, "r²SCAN+rVV10": 423.0, "optB88-vdW": 398.0, "RPBE": 323.0}, {"member": "Mo(111)", "note": "At 175 to 200 °C in RPBE the deposit rises in step with the precursor's dose, though the precursor alone deposits almost nothing. That run has only the shared steps, and may crowd the precursor's own O, N or Si differently, so either result may be false. The precursor's carbon has no sink in the model's main runs, so any that stays shuts the face, and limits the growth by assumption. A lack of deposition by the precursor alone, or a window's upper end, is therefore no sign that it's stable. In the other limit, if its carbon can also become graphite with no barrier, which may be too easy, the precursor alone first goes on depositing at 100 °C in rev-vdW-DF2. Only bare C atoms and chains become graphite, so any other fragments can jam the face, and delay that by over 100 K. In r²SCAN+rVV10 the equations couldn't be integrated at some temperatures up to 400 °C, which count as giving no growth. Near or below the simulated amounts of O*, DFT's layers rebuild the face or react, so their saturation is unsure, and a real face may go on reacting.", "rev-vdW-DF2": 373.0, "r²SCAN+rVV10": 373.0, "optB88-vdW": 373.0, "RPBE": 498.0}, {"member": "Mo(321)", "note": "Perhaps lower in RPBE. In the model all sites are alike, and each fragment and top has the best place that was found, so on this face every site can act as the step's edge, and the terraces have no paths of their own. The precursor's carbon has no sink in the model's main runs, so any that stays shuts the face, and limits the growth by assumption. A lack of deposition by the precursor alone, or a window's upper end, is therefore no sign that it's stable. In the other limit, if its carbon can also become graphite with no barrier, which may be too easy, the precursor alone first goes on depositing at 100 °C in rev-vdW-DF2. Only bare C atoms and chains become graphite, so any other fragments can jam the face, and delay that by over 100 K. Near or below the simulated amounts of C* and O*, DFT's layers rebuild the face or react, so their saturation is unsure, and a real face may go on reacting.", "rev-vdW-DF2": 373.0, "r²SCAN+rVV10": 423.0, "optB88-vdW": 373.0, "RPBE": 323.0}], "agreement": {"margin": 25.0, "all methods but RPBE": {"on_each_member's_sign": {"agree": 3, "disagree": 0}, "on_each_pair's_order": {"agree": 0, "disagree": 0, "too_close_to_tell": 3}}, "all methods": {"on_each_member's_sign": {"agree": 3, "disagree": 0}, "on_each_pair's_order": {"agree": 0, "disagree": 2, "too_close_to_tell": 1}}, "r²SCAN+rVV10 against rev-vdW-DF2": {"on_each_member's_sign": {"agree": 3, "disagree": 0}, "on_each_pair's_order": {"agree": 0, "disagree": 0, "too_close_to_tell": 3}, "mean_difference": 25.0, "mean_absolute_difference_as_percent_of_the_mean_size": 6.6, "mean_absolute_difference_in_changes_between_members_as_percent_of_their_mean_size": null}, "optB88-vdW against rev-vdW-DF2": {"on_each_member's_sign": {"agree": 3, "disagree": 0}, "on_each_pair's_order": {"agree": 0, "disagree": 0, "too_close_to_tell": 3}, "mean_difference": 0.0, "mean_absolute_difference_as_percent_of_the_mean_size": 0.0, "mean_absolute_difference_in_changes_between_members_as_percent_of_their_mean_size": null}, "RPBE against rev-vdW-DF2": {"on_each_member's_sign": {"agree": 3, "disagree": 0}, "on_each_pair's_order": {"agree": 0, "disagree": 0, "too_close_to_tell": 3}, "mean_difference": 0.0, "mean_absolute_difference_as_percent_of_the_mean_size": 21.9, "mean_absolute_difference_in_changes_between_members_as_percent_of_their_mean_size": null}}}, {"quantity": "the lowest temperature at which one dose of the precursor by itself leaves a C atom a nm² in broken ligands, in K", "methods_and_checks": ["Our own mean-field simulations of thermal ALD on one face of the film, every 25 °C from 50 to 650 °C, with rate constants from plane-wave DFT: rev-vdW-DF2's structures and vibrations, and each functional's single points. Doses are 10 Pa of the precursor for 2 s and 100 Pa of each co-reactant for 10 s. optB88-vdW is close kin to rev-vdW-DF2, and RPBE has no dispersion, which can give a molecule a false barrier to landing. The model has only the film's own surface and buries free carbon only where a quantity says so, so it can miss the decomposition that ends a real window. It assumes that by-products never return, so that an uphill cycle can run, that a dose of Si or B limits itself, and that just one layer of a compound film can react in a cycle, and mixes freely. It also assumes that H and a co-reactant's own species don't crowd the precursor's, though in DFT's layers they do. Many windows rest on that, so a note gives rev-vdW-DF2's value with shared crowding where it differs. Each cycle has its own list of steps, whose choice can change a carbon-bearing precursor's growth hundreds of times, and decide whether there is any. A full layer can jam, since a step's products need their whole size in it, which can give a false lack of growth. Growth can be very sensitive to those sizes: making one residue 7% smaller cut one cycle's a hundredfold, and giving fragments that differ only in H their own sizes, in place of one, moved some onsets by over 200 K, in several functionals alike. Growth counts as the film's where it's near its composition, the precursor doesn't go on depositing with its residues, and no one foreign solid stays favoured, with over one atom a nm² of its foreign elements on the face, through all the doses (in unlimited growth, the precursor's) of the last cycle, or of most of the last ones where they swing. One usually is after some dose, so a real film may be impure. Growth doesn't count as self-limited where a longer dose of the precursor, or of a co-reactant with Al or Zn, was found to raise the deposit steeply, to several layers. All four functionals put every checked deposition from a halide, a carbonyl or RuO4 too far uphill, by about half of its enthalpy's mean size, so a lack of growth, or etching, may be false even where they agree. This model missed our pass mark against published processes (70% of each outcome right, and temperatures within 50 K, better than guessing their median and 75% in order). So did an earlier version, whose cases guided its changes. It ran at its own doses, on flat faces, and is fitted to no case, but wasn't built blind to any. Growth counted, self-limited or not, at any temperature that the paper tried, unless one foreign solid stayed favoured. The figures are rev-vdW-DF2's. Its new cases are too few for a pass. Of 6 processes that grew the metal, it grew it in 3, but all of those are just old cases with one more dose. In 6 that grew an oxide or a nitride, it grew no metal, but nothing else either. For 7 precursors, its temperatures of decomposition were a mean 219 K from the published ones (42% of the absolute temperature; +162 K with its sign), or 120 K (23%; +40 K) if their carbon can become graphite, against 85 K for guessing their median. Many of the published ones are only upper bounds, and one is disputed. On the old cases, which are no test of the changes, it grew the metal in 19 of the 24 that did (RPBE in 4, and rev-vdW-DF2 in 2 if every adsorbate crowds every other), and wrongly in 3 of the 11 that didn't. It was off by 78 K (16%; +58 K) in 18 lowest reported temperatures of growth, against 47 K for guessing, and by 267 K (50%; +255 K) in 8 of decomposition, or 126 K (24%; +37 K) with graphite, against 86 K. Temperatures outside 50 to 650 °C count as those ends, and without graphite 9 of the 15 precursors didn't decompose below 650 °C. Most of the processes that grew the metal burn the ligands of Ru, Rh or Ir, and none confirms the model's growth from a chloride, or of a silicide or an aluminide. The model also missed our pass mark on published processes for Co, Cu, Ni, Pt, W and four nitrides, with no silicide or aluminide among them. They were listed beforehand, but the model was then changed after runs on closely related cycles, and a few weren't calculated. In rev-vdW-DF2 it grew the metal in 13 of 15 that did (7 if every adsorbate crowds every other, and 4 in RPBE), though two of those were only a Cu precursor's own decomposition. The count stayed at 13 until more of nitrogen's steps were added, which made it 14, but that came after these results had been seen, so the gain is no test. It grew the metal in just 2 of 12 more that had been set aside as poorer tests. It grew a conducting nitride in 2 of 10 that did, and only from 450 °C. Of 28 that gave an oxide, another nitride or nothing, it wrongly grew the conductor in 11 (4 with that crowding), and nothing in 14. With O₂ or O₃ as the only co-reactant, all 12 processes of Co, Cu, Ni and W really gave oxides, but it gave the metal in 7. It was off by a mean 122 K (23% of the absolute temperature; +89 K with its sign) in 11 lowest reported temperatures of growth, most of all on the nitrides, against 79 K for guessing their median. In 11 temperatures of decomposition, many only bounds and none on Cu or Ni, it was off by 264 K (51%; +264 K), or 135 K (26%; +84 K) with graphite, against 66 K. Those figures count as 650 °C the 2 that didn't grow below that, and the 7 that didn't decompose (1 with graphite)."], "members": [{"member": "Mo(110)", "note": "The precursor's carbon has no sink in the model's main runs, so any that stays shuts the face, and limits the growth by assumption. A lack of deposition by the precursor alone, or a window's upper end, is therefore no sign that it's stable. In the other limit, if its carbon can also become graphite with no barrier, which may be too easy, the precursor alone first goes on depositing at 125 °C in rev-vdW-DF2. Only bare C atoms and chains become graphite, so any other fragments can jam the face, and delay that by over 100 K. Near or below the simulated amounts of O*, DFT's layers rebuild the face or react, so their saturation is unsure, and a real face may go on reacting.", "rev-vdW-DF2": 473.0, "r²SCAN+rVV10": 523.0, "optB88-vdW": 448.0, "RPBE": 398.0}, {"member": "Mo(111)", "note": "At 175 to 200 °C in RPBE the deposit rises in step with the precursor's dose, though the precursor alone deposits almost nothing. That run has only the shared steps, and may crowd the precursor's own O, N or Si differently, so either result may be false. The precursor's carbon has no sink in the model's main runs, so any that stays shuts the face, and limits the growth by assumption. A lack of deposition by the precursor alone, or a window's upper end, is therefore no sign that it's stable. In the other limit, if its carbon can also become graphite with no barrier, which may be too easy, the precursor alone first goes on depositing at 100 °C in rev-vdW-DF2. Only bare C atoms and chains become graphite, so any other fragments can jam the face, and delay that by over 100 K. In r²SCAN+rVV10 the equations couldn't be integrated at some temperatures up to 400 °C, which count as giving no growth. Near or below the simulated amounts of O*, DFT's layers rebuild the face or react, so their saturation is unsure, and a real face may go on reacting.", "rev-vdW-DF2": 373.0, "r²SCAN+rVV10": 373.0, "optB88-vdW": 373.0, "RPBE": 398.0}, {"member": "Mo(321)", "note": "Perhaps lower in RPBE. In the model all sites are alike, and each fragment and top has the best place that was found, so on this face every site can act as the step's edge, and the terraces have no paths of their own. The precursor's carbon has no sink in the model's main runs, so any that stays shuts the face, and limits the growth by assumption. A lack of deposition by the precursor alone, or a window's upper end, is therefore no sign that it's stable. In the other limit, if its carbon can also become graphite with no barrier, which may be too easy, the precursor alone first goes on depositing at 100 °C in rev-vdW-DF2. Only bare C atoms and chains become graphite, so any other fragments can jam the face, and delay that by over 100 K. Near or below the simulated amounts of C* and O*, DFT's layers rebuild the face or react, so their saturation is unsure, and a real face may go on reacting.", "rev-vdW-DF2": 348.0, "r²SCAN+rVV10": 373.0, "optB88-vdW": 348.0, "RPBE": 323.0}], "agreement": {"margin": 25.0, "all methods but RPBE": {"on_each_member's_sign": {"agree": 3, "disagree": 0}, "on_each_pair's_order": {"agree": 2, "disagree": 0, "too_close_to_tell": 1}}, "all methods": {"on_each_member's_sign": {"agree": 3, "disagree": 0}, "on_each_pair's_order": {"agree": 1, "disagree": 0, "too_close_to_tell": 2}}, "r²SCAN+rVV10 against rev-vdW-DF2": {"on_each_member's_sign": {"agree": 3, "disagree": 0}, "on_each_pair's_order": {"agree": 2, "disagree": 0, "too_close_to_tell": 1}, "mean_difference": 25.0, "mean_absolute_difference_as_percent_of_the_mean_size": 6.3, "mean_absolute_difference_in_changes_between_members_as_percent_of_their_mean_size": 40.0}, "optB88-vdW against rev-vdW-DF2": {"on_each_member's_sign": {"agree": 3, "disagree": 0}, "on_each_pair's_order": {"agree": 2, "disagree": 0, "too_close_to_tell": 1}, "mean_difference": -8.33, "mean_absolute_difference_as_percent_of_the_mean_size": 2.1, "mean_absolute_difference_in_changes_between_members_as_percent_of_their_mean_size": 20.0}, "RPBE against rev-vdW-DF2": {"on_each_member's_sign": {"agree": 3, "disagree": 0}, "on_each_pair's_order": {"agree": 1, "disagree": 0, "too_close_to_tell": 2}, "mean_difference": -25.0, "mean_absolute_difference_as_percent_of_the_mean_size": 10.5, "mean_absolute_difference_in_changes_between_members_as_percent_of_their_mean_size": 80.0}}}, {"quantity": "the lowest temperature at which the precursor by itself goes on depositing if its carbon can also become graphite with no barrier, in K", "methods_and_checks": ["Our own mean-field simulations of thermal ALD on one face of the film, every 25 °C from 50 to 650 °C, with rate constants from plane-wave DFT: rev-vdW-DF2's structures and vibrations, and each functional's single points. Doses are 10 Pa of the precursor for 2 s and 100 Pa of each co-reactant for 10 s. optB88-vdW is close kin to rev-vdW-DF2, and RPBE has no dispersion, which can give a molecule a false barrier to landing. The model has only the film's own surface and buries free carbon only where a quantity says so, so it can miss the decomposition that ends a real window. It assumes that by-products never return, so that an uphill cycle can run, that a dose of Si or B limits itself, and that just one layer of a compound film can react in a cycle, and mixes freely. It also assumes that H and a co-reactant's own species don't crowd the precursor's, though in DFT's layers they do. Many windows rest on that, so a note gives rev-vdW-DF2's value with shared crowding where it differs. Each cycle has its own list of steps, whose choice can change a carbon-bearing precursor's growth hundreds of times, and decide whether there is any. A full layer can jam, since a step's products need their whole size in it, which can give a false lack of growth. Growth can be very sensitive to those sizes: making one residue 7% smaller cut one cycle's a hundredfold, and giving fragments that differ only in H their own sizes, in place of one, moved some onsets by over 200 K, in several functionals alike. Growth counts as the film's where it's near its composition, the precursor doesn't go on depositing with its residues, and no one foreign solid stays favoured, with over one atom a nm² of its foreign elements on the face, through all the doses (in unlimited growth, the precursor's) of the last cycle, or of most of the last ones where they swing. One usually is after some dose, so a real film may be impure. Growth doesn't count as self-limited where a longer dose of the precursor, or of a co-reactant with Al or Zn, was found to raise the deposit steeply, to several layers. All four functionals put every checked deposition from a halide, a carbonyl or RuO4 too far uphill, by about half of its enthalpy's mean size, so a lack of growth, or etching, may be false even where they agree. This model missed our pass mark against published processes (70% of each outcome right, and temperatures within 50 K, better than guessing their median and 75% in order). So did an earlier version, whose cases guided its changes. It ran at its own doses, on flat faces, and is fitted to no case, but wasn't built blind to any. Growth counted, self-limited or not, at any temperature that the paper tried, unless one foreign solid stayed favoured. The figures are rev-vdW-DF2's. Its new cases are too few for a pass. Of 6 processes that grew the metal, it grew it in 3, but all of those are just old cases with one more dose. In 6 that grew an oxide or a nitride, it grew no metal, but nothing else either. For 7 precursors, its temperatures of decomposition were a mean 219 K from the published ones (42% of the absolute temperature; +162 K with its sign), or 120 K (23%; +40 K) if their carbon can become graphite, against 85 K for guessing their median. Many of the published ones are only upper bounds, and one is disputed. On the old cases, which are no test of the changes, it grew the metal in 19 of the 24 that did (RPBE in 4, and rev-vdW-DF2 in 2 if every adsorbate crowds every other), and wrongly in 3 of the 11 that didn't. It was off by 78 K (16%; +58 K) in 18 lowest reported temperatures of growth, against 47 K for guessing, and by 267 K (50%; +255 K) in 8 of decomposition, or 126 K (24%; +37 K) with graphite, against 86 K. Temperatures outside 50 to 650 °C count as those ends, and without graphite 9 of the 15 precursors didn't decompose below 650 °C. Most of the processes that grew the metal burn the ligands of Ru, Rh or Ir, and none confirms the model's growth from a chloride, or of a silicide or an aluminide. The model also missed our pass mark on published processes for Co, Cu, Ni, Pt, W and four nitrides, with no silicide or aluminide among them. They were listed beforehand, but the model was then changed after runs on closely related cycles, and a few weren't calculated. In rev-vdW-DF2 it grew the metal in 13 of 15 that did (7 if every adsorbate crowds every other, and 4 in RPBE), though two of those were only a Cu precursor's own decomposition. The count stayed at 13 until more of nitrogen's steps were added, which made it 14, but that came after these results had been seen, so the gain is no test. It grew the metal in just 2 of 12 more that had been set aside as poorer tests. It grew a conducting nitride in 2 of 10 that did, and only from 450 °C. Of 28 that gave an oxide, another nitride or nothing, it wrongly grew the conductor in 11 (4 with that crowding), and nothing in 14. With O₂ or O₃ as the only co-reactant, all 12 processes of Co, Cu, Ni and W really gave oxides, but it gave the metal in 7. It was off by a mean 122 K (23% of the absolute temperature; +89 K with its sign) in 11 lowest reported temperatures of growth, most of all on the nitrides, against 79 K for guessing their median. In 11 temperatures of decomposition, many only bounds and none on Cu or Ni, it was off by 264 K (51%; +264 K), or 135 K (26%; +84 K) with graphite, against 66 K. Those figures count as 650 °C the 2 that didn't grow below that, and the 7 that didn't decompose (1 with graphite)."], "members": [{"member": "Mo(110)", "note": "Perhaps lower in RPBE. The precursor's carbon has no sink in the model's main runs, so any that stays shuts the face, and limits the growth by assumption. A lack of deposition by the precursor alone, or a window's upper end, is therefore no sign that it's stable. In the other limit, if its carbon can also become graphite with no barrier, which may be too easy, the precursor alone first goes on depositing at 125 °C in rev-vdW-DF2. Only bare C atoms and chains become graphite, so any other fragments can jam the face, and delay that by over 100 K. Near or below the simulated amounts of O*, DFT's layers rebuild the face or react, so their saturation is unsure, and a real face may go on reacting.", "rev-vdW-DF2": 398.0, "r²SCAN+rVV10": 423.0, "optB88-vdW": 398.0, "RPBE": 323.0}, {"member": "Mo(111)", "note": "At 175 to 200 °C in RPBE the deposit rises in step with the precursor's dose, though the precursor alone deposits almost nothing. That run has only the shared steps, and may crowd the precursor's own O, N or Si differently, so either result may be false. The precursor's carbon has no sink in the model's main runs, so any that stays shuts the face, and limits the growth by assumption. A lack of deposition by the precursor alone, or a window's upper end, is therefore no sign that it's stable. In the other limit, if its carbon can also become graphite with no barrier, which may be too easy, the precursor alone first goes on depositing at 100 °C in rev-vdW-DF2. Only bare C atoms and chains become graphite, so any other fragments can jam the face, and delay that by over 100 K. In r²SCAN+rVV10 the equations couldn't be integrated at some temperatures up to 400 °C, which count as giving no growth. Near or below the simulated amounts of O*, DFT's layers rebuild the face or react, so their saturation is unsure, and a real face may go on reacting.", "rev-vdW-DF2": 373.0, "r²SCAN+rVV10": 373.0, "optB88-vdW": 373.0, "RPBE": 498.0}, {"member": "Mo(321)", "note": "Perhaps lower in RPBE. In the model all sites are alike, and each fragment and top has the best place that was found, so on this face every site can act as the step's edge, and the terraces have no paths of their own. The precursor's carbon has no sink in the model's main runs, so any that stays shuts the face, and limits the growth by assumption. A lack of deposition by the precursor alone, or a window's upper end, is therefore no sign that it's stable. In the other limit, if its carbon can also become graphite with no barrier, which may be too easy, the precursor alone first goes on depositing at 100 °C in rev-vdW-DF2. Only bare C atoms and chains become graphite, so any other fragments can jam the face, and delay that by over 100 K. Near or below the simulated amounts of C* and O*, DFT's layers rebuild the face or react, so their saturation is unsure, and a real face may go on reacting.", "rev-vdW-DF2": 373.0, "r²SCAN+rVV10": 423.0, "optB88-vdW": 373.0, "RPBE": 323.0}], "agreement": {"margin": 25.0, "all methods but RPBE": {"on_each_member's_sign": {"agree": 3, "disagree": 0}, "on_each_pair's_order": {"agree": 0, "disagree": 0, "too_close_to_tell": 3}}, "all methods": {"on_each_member's_sign": {"agree": 3, "disagree": 0}, "on_each_pair's_order": {"agree": 0, "disagree": 2, "too_close_to_tell": 1}}, "r²SCAN+rVV10 against rev-vdW-DF2": {"on_each_member's_sign": {"agree": 3, "disagree": 0}, "on_each_pair's_order": {"agree": 0, "disagree": 0, "too_close_to_tell": 3}, "mean_difference": 25.0, "mean_absolute_difference_as_percent_of_the_mean_size": 6.6, "mean_absolute_difference_in_changes_between_members_as_percent_of_their_mean_size": null}, "optB88-vdW against rev-vdW-DF2": {"on_each_member's_sign": {"agree": 3, "disagree": 0}, "on_each_pair's_order": {"agree": 0, "disagree": 0, "too_close_to_tell": 3}, "mean_difference": 0.0, "mean_absolute_difference_as_percent_of_the_mean_size": 0.0, "mean_absolute_difference_in_changes_between_members_as_percent_of_their_mean_size": null}, "RPBE against rev-vdW-DF2": {"on_each_member's_sign": {"agree": 3, "disagree": 0}, "on_each_pair's_order": {"agree": 0, "disagree": 0, "too_close_to_tell": 3}, "mean_difference": 0.0, "mean_absolute_difference_as_percent_of_the_mean_size": 21.9, "mean_absolute_difference_in_changes_between_members_as_percent_of_their_mean_size": null}}}, {"quantity": "the width of the film's window of self-limited growth up to 400 °C, in K (25 for each temperature in it)", "methods_and_checks": ["Our own mean-field simulations of thermal ALD on one face of the film, every 25 °C from 50 to 650 °C, with rate constants from plane-wave DFT: rev-vdW-DF2's structures and vibrations, and each functional's single points. Doses are 10 Pa of the precursor for 2 s and 100 Pa of each co-reactant for 10 s. optB88-vdW is close kin to rev-vdW-DF2, and RPBE has no dispersion, which can give a molecule a false barrier to landing. The model has only the film's own surface and buries free carbon only where a quantity says so, so it can miss the decomposition that ends a real window. It assumes that by-products never return, so that an uphill cycle can run, that a dose of Si or B limits itself, and that just one layer of a compound film can react in a cycle, and mixes freely. It also assumes that H and a co-reactant's own species don't crowd the precursor's, though in DFT's layers they do. Many windows rest on that, so a note gives rev-vdW-DF2's value with shared crowding where it differs. Each cycle has its own list of steps, whose choice can change a carbon-bearing precursor's growth hundreds of times, and decide whether there is any. A full layer can jam, since a step's products need their whole size in it, which can give a false lack of growth. Growth can be very sensitive to those sizes: making one residue 7% smaller cut one cycle's a hundredfold, and giving fragments that differ only in H their own sizes, in place of one, moved some onsets by over 200 K, in several functionals alike. Growth counts as the film's where it's near its composition, the precursor doesn't go on depositing with its residues, and no one foreign solid stays favoured, with over one atom a nm² of its foreign elements on the face, through all the doses (in unlimited growth, the precursor's) of the last cycle, or of most of the last ones where they swing. One usually is after some dose, so a real film may be impure. Growth doesn't count as self-limited where a longer dose of the precursor, or of a co-reactant with Al or Zn, was found to raise the deposit steeply, to several layers. All four functionals put every checked deposition from a halide, a carbonyl or RuO4 too far uphill, by about half of its enthalpy's mean size, so a lack of growth, or etching, may be false even where they agree. This model missed our pass mark against published processes (70% of each outcome right, and temperatures within 50 K, better than guessing their median and 75% in order). So did an earlier version, whose cases guided its changes. It ran at its own doses, on flat faces, and is fitted to no case, but wasn't built blind to any. Growth counted, self-limited or not, at any temperature that the paper tried, unless one foreign solid stayed favoured. The figures are rev-vdW-DF2's. Its new cases are too few for a pass. Of 6 processes that grew the metal, it grew it in 3, but all of those are just old cases with one more dose. In 6 that grew an oxide or a nitride, it grew no metal, but nothing else either. For 7 precursors, its temperatures of decomposition were a mean 219 K from the published ones (42% of the absolute temperature; +162 K with its sign), or 120 K (23%; +40 K) if their carbon can become graphite, against 85 K for guessing their median. Many of the published ones are only upper bounds, and one is disputed. On the old cases, which are no test of the changes, it grew the metal in 19 of the 24 that did (RPBE in 4, and rev-vdW-DF2 in 2 if every adsorbate crowds every other), and wrongly in 3 of the 11 that didn't. It was off by 78 K (16%; +58 K) in 18 lowest reported temperatures of growth, against 47 K for guessing, and by 267 K (50%; +255 K) in 8 of decomposition, or 126 K (24%; +37 K) with graphite, against 86 K. Temperatures outside 50 to 650 °C count as those ends, and without graphite 9 of the 15 precursors didn't decompose below 650 °C. Most of the processes that grew the metal burn the ligands of Ru, Rh or Ir, and none confirms the model's growth from a chloride, or of a silicide or an aluminide. The model also missed our pass mark on published processes for Co, Cu, Ni, Pt, W and four nitrides, with no silicide or aluminide among them. They were listed beforehand, but the model was then changed after runs on closely related cycles, and a few weren't calculated. In rev-vdW-DF2 it grew the metal in 13 of 15 that did (7 if every adsorbate crowds every other, and 4 in RPBE), though two of those were only a Cu precursor's own decomposition. The count stayed at 13 until more of nitrogen's steps were added, which made it 14, but that came after these results had been seen, so the gain is no test. It grew the metal in just 2 of 12 more that had been set aside as poorer tests. It grew a conducting nitride in 2 of 10 that did, and only from 450 °C. Of 28 that gave an oxide, another nitride or nothing, it wrongly grew the conductor in 11 (4 with that crowding), and nothing in 14. With O₂ or O₃ as the only co-reactant, all 12 processes of Co, Cu, Ni and W really gave oxides, but it gave the metal in 7. It was off by a mean 122 K (23% of the absolute temperature; +89 K with its sign) in 11 lowest reported temperatures of growth, most of all on the nitrides, against 79 K for guessing their median. In 11 temperatures of decomposition, many only bounds and none on Cu or Ni, it was off by 264 K (51%; +264 K), or 135 K (26%; +84 K) with graphite, against 66 K. Those figures count as 650 °C the 2 that didn't grow below that, and the 7 that didn't decompose (1 with graphite)."], "members": [{"member": "Mo(110)", "note": "The precursor's carbon has no sink in the model's main runs, so any that stays shuts the face, and limits the growth by assumption. A lack of deposition by the precursor alone, or a window's upper end, is therefore no sign that it's stable. In the other limit, if its carbon can also become graphite with no barrier, which may be too easy, the precursor alone first goes on depositing at 125 °C in rev-vdW-DF2. Only bare C atoms and chains become graphite, so any other fragments can jam the face, and delay that by over 100 K. Near or below the simulated amounts of O*, DFT's layers rebuild the face or react, so their saturation is unsure, and a real face may go on reacting.", "rev-vdW-DF2": 0.0, "r²SCAN+rVV10": 0.0, "optB88-vdW": 0.0, "RPBE": 0.0}, {"member": "Mo(111)", "note": "At 175 to 200 °C in RPBE the deposit rises in step with the precursor's dose, though the precursor alone deposits almost nothing. That run has only the shared steps, and may crowd the precursor's own O, N or Si differently, so either result may be false. The precursor's carbon has no sink in the model's main runs, so any that stays shuts the face, and limits the growth by assumption. A lack of deposition by the precursor alone, or a window's upper end, is therefore no sign that it's stable. In the other limit, if its carbon can also become graphite with no barrier, which may be too easy, the precursor alone first goes on depositing at 100 °C in rev-vdW-DF2. Only bare C atoms and chains become graphite, so any other fragments can jam the face, and delay that by over 100 K. In r²SCAN+rVV10 the equations couldn't be integrated at some temperatures up to 400 °C, which count as giving no growth. MoO3 leaves as fast as its vapour pressure in the model allows at 625 to 650 °C in rev-vdW-DF2; 300 to 375 °C in RPBE. That rate is an upper bound, and the pressure can be several powers of ten off, so any etching, onset or end of growth there is unsure. Near or below the simulated amounts of O*, DFT's layers rebuild the face or react, so their saturation is unsure, and a real face may go on reacting.", "rev-vdW-DF2": 0.0, "r²SCAN+rVV10": 0.0, "optB88-vdW": 0.0, "RPBE": 0.0}, {"member": "Mo(321)", "note": "In the model all sites are alike, and each fragment and top has the best place that was found, so on this face every site can act as the step's edge, and the terraces have no paths of their own. The precursor's carbon has no sink in the model's main runs, so any that stays shuts the face, and limits the growth by assumption. A lack of deposition by the precursor alone, or a window's upper end, is therefore no sign that it's stable. In the other limit, if its carbon can also become graphite with no barrier, which may be too easy, the precursor alone first goes on depositing at 100 °C in rev-vdW-DF2. Only bare C atoms and chains become graphite, so any other fragments can jam the face, and delay that by over 100 K. MoO3 leaves as fast as its vapour pressure in the model allows at 300 to 375 °C in RPBE. That rate is an upper bound, and the pressure can be several powers of ten off, so any etching, onset or end of growth there is unsure. Near or below the simulated amounts of C* and O*, DFT's layers rebuild the face or react, so their saturation is unsure, and a real face may go on reacting.", "rev-vdW-DF2": 0.0, "r²SCAN+rVV10": 0.0, "optB88-vdW": 0.0, "RPBE": 0.0}], "agreement": {"margin": 25.0, "all methods but RPBE": {"on_each_member's_sign": {"agree": 0, "disagree": 0, "too_close_to_tell": 3}, "on_each_pair's_order": {"agree": 0, "disagree": 0, "too_close_to_tell": 3}}, "all methods": {"on_each_member's_sign": {"agree": 0, "disagree": 0, "too_close_to_tell": 3}, "on_each_pair's_order": {"agree": 0, "disagree": 0, "too_close_to_tell": 3}}, "r²SCAN+rVV10 against rev-vdW-DF2": {"on_each_member's_sign": {"agree": 0, "disagree": 0, "too_close_to_tell": 3}, "on_each_pair's_order": {"agree": 0, "disagree": 0, "too_close_to_tell": 3}, "mean_difference": 0.0, "mean_absolute_difference_as_percent_of_the_mean_size": null, "mean_absolute_difference_in_changes_between_members_as_percent_of_their_mean_size": null}, "optB88-vdW against rev-vdW-DF2": {"on_each_member's_sign": {"agree": 0, "disagree": 0, "too_close_to_tell": 3}, "on_each_pair's_order": {"agree": 0, "disagree": 0, "too_close_to_tell": 3}, "mean_difference": 0.0, "mean_absolute_difference_as_percent_of_the_mean_size": null, "mean_absolute_difference_in_changes_between_members_as_percent_of_their_mean_size": null}, "RPBE against rev-vdW-DF2": {"on_each_member's_sign": {"agree": 0, "disagree": 0, "too_close_to_tell": 3}, "on_each_pair's_order": {"agree": 0, "disagree": 0, "too_close_to_tell": 3}, "mean_difference": 0.0, "mean_absolute_difference_as_percent_of_the_mean_size": null, "mean_absolute_difference_in_changes_between_members_as_percent_of_their_mean_size": null}}}]}